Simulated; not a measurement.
{"reaction": "ReCl5 + H → ReCl4 + HCl", "what": "Abstraction in the gas: H takes Cl from Re.", "about": "One reaction of two uncharged molecules in the gas. The first is a precursor for atomic layer or chemical vapour deposition, a fragment of one or the product of its earlier exchanges, and the other a co-reactant, etchant, by-product or radical that it may meet. Such reactions run where doses overlap, and are only analogues of those on a surface. The reaction was listed by rule, so the same pair may react faster in another way, and its molecules may never have been made. Each is taken as a monomer, though some, such as BH3 and many of Al's, dimerise. Formulas show which atoms are joined, and no multiple bonds.", "method": {"program": "PySCF 2.15.1, in Gaussian basis sets with density fitting. Elements beyond Kr have scalar-relativistic core potentials, and lighter ones no relativity.", "search": "The learned potential OrbMol-v2 searched each molecule's shapes, conformers and spins. It sought the path from random guesses with the bonds half made, and by drawing the free molecules together, and followed each saddle down on both sides. Isomers of one complex are taken to interconvert freely.", "structures": "The lowest few forms of each molecule and the lowest path's saddles were relaxed in ωB97X-D3(BJ), in def2-TZVP with def2-SVP on C and H. So were that path's intermediates, and the reactants' complex and the deepest one where the potential binds them by over 34 kJ/mol, in one whole spin. That functional also gave the harmonic vibrations (by finite differences), the dipoles, the Mayer bond orders and the Hirshfeld charges, whose free atoms are spherical, spin-restricted Hartree–Fock ones.", "energies": "Single points on those structures in def2-TZVPD, with no counterpoise correction. ωB97M-V is the main method, and each molecule has the spin that is lowest in it. Open shells are unrestricted, and so is a singlet saddle, pair's complex or molecule with a partly filled d shell, where ωB97X-D3(BJ) finds that lower. Those states were tested for stability only in that functional, from which the others start. The d⁰ molecules of Cr, Ru and Os were tested too, unless a doubt says otherwise, but are taken as open shells only where all four functionals prefer that by 8 kJ/mol or more, since exact exchange favours it. Other singlet molecules are restricted and untested. r²SCAN has no exact exchange, and usually puts barriers too low. Spin–orbit coupling is left out, but for the levels of free O, OH and halogen atoms, which are from separate first-order PBE0 runs in our DFT code.", "CCSD(T)": "On restricted Hartree–Fock orbitals with a frozen core, in def2-TZVPP, plus MP2's change on going to def2-QZVPP. It isn't extrapolated to a complete basis. Transition metals' outer s and p shells, and the d shells of Ga to Br and In to I, are correlated in these valence bases with no counterpoise correction, which overbinds their saddles and complexes (by up to 26 kJ/mol, or 39%, in a few tests in MP2).", "thermal_terms": "Ideal gases at 1 bar, of rigid rotors with unscaled harmonic vibrations, each in one conformer. The entropy of modes under about 100 cm⁻¹ is damped by Grimme's formula. All the methods share these terms.", "rates": "Transition-state theory from the free reactants over each saddle, with Eckart's tunnelling. That is in series with their meeting, as hard spheres 5 Å across, and with the products' parting, by detailed balance with such a meeting (or for a single product, with its falling apart at kT/h). They're forward rates, in the limit of high pressure, with any complex in a steady state. An error of 10 kJ/mol changes one eightfold at 300 °C. The shared entropies' error can be tenfold too, and isn't in the spread."}, "known_errors": ["Against measurements on small molecules, ωB97M-V missed three of our five marks. Its reaction enthalpies are off by 7 kJ/mol on average (8%) in 27 cases with no transition metal, which passed, and by 20 (24%) in 14 with one, which missed. Its 16 rates of abstraction are off threefold on average, which passed. Its 12 other rates are off twentyfold, and their changes between like cases by 106%, which missed. The worst are its only two of transition metals: Ti(NMe2)4 with NH3 is ten million times too slow, for no known reason, and Fe(CO)4 with H2, which changes spin, 20,000 times too fast. Its 20 activation energies are off by 7 kJ/mol (42%), which missed. In that order CCSD(T), which lacks that Ti case, is off by 6%, 16%, elevenfold, eightfold and 21%. Four more cases have no calculated rate. Nearly all the rates are of silanes and germanes, and none is of Mo, W, Ru, Rh or Ir, nor of an exchange between centres, a silylation, an addition to an oxo or a transfer of O.", "In 47 random cases with a rate, most of them small, a separate search from other random starts gave one over ten times higher in 1 (2%), by 300,000 times, and over ten times lower in 2.", "DFT refines only the potential's lowest saddle for a stage, unless that fails. "], "molecules": {"ReCl5": {"spin": "triplet", "other_spins_over_it_kJ_mol": {"singlet, as one determinant that mixes spins (⟨S²⟩ is 1.00 in ωB97M-V), so the pure spin's gap can be twice this": {"ωB97M-V": 32.3, "PW6B95-D3(BJ)": 27.5, "PBE0-D3(BJ)": 29.9, "r²SCAN-D4": 32.7}}, "reacting_bonds": ["Re–Cl 2.29 Å, order 1.04"], "charges_e": ["Re +0.46"], "dipole_D": 0.01, "symmetry_number": 6}, "H": {"spin": "doublet", "dipole_D": 0.0, "symmetry_number": 1}, "ReCl4": {"spin": "quartet", "other_spins_over_it_kJ_mol": {"doublet": {"ωB97M-V": 17.3, "PW6B95-D3(BJ)": 12.8, "PBE0-D3(BJ)": 22.9, "r²SCAN-D4": 31.2}}, "charges_e": ["Re +0.44"], "dipole_D": 0.0, "symmetry_number": 4}, "HCl": {"spin": "singlet", "reacting_bonds": ["H–Cl 1.28 Å, order 0.99"], "dipole_D": 1.26, "symmetry_number": 1}}, "reaction_enthalpy_at_298_K_kJ_mol": {"ωB97M-V": -182.8, "PW6B95-D3(BJ)": -162.5, "PBE0-D3(BJ)": -157.8, "r²SCAN-D4": -147.0, "CCSD(T)": -169.7, "range": "35.8 kJ/mol, 22% of their mean size", "signs": "agree"}, "of_which_zero_point_kJ_mol": 12.3, "reaction_entropy_at_298_K_J_mol_K": 56.5, "ωB97M-V_reaction_free_energy_at_1_bar_kJ_mol": {"100 °C": -203.4, "200 °C": -207.9, "300 °C": -212.0, "400 °C": -215.8}, "paths": [{"whole_spin": "quartet", "tries": 240, "path": "The lowest found. A lower one may exist.", "stages": [{"saddle_between": "the reactants' complex and the products' complex, by descents in DFT", "imaginary_mode_cm-1": "4589i", "enthalpy_over_the_free_reactants_at_298_K_kJ_mol": {"ωB97M-V": 33.5, "PW6B95-D3(BJ)": 23.3, "PBE0-D3(BJ)": 19.7, "r²SCAN-D4": 2.6, "CCSD(T)": 39.8, "range": "37.2 kJ/mol, 156% of their mean size", "signs": "agree"}, "of_which_zero_point_kJ_mol": 2.0, "entropy_at_298_K_J_mol_K": -76.3, "parting": ["Re–Cl 2.34 Å, order 0.91"], "forming": ["H–Cl 1.93 Å, order 0.17"], "charge_on_the_first_reactants_atoms_e": -0.01, "spin_on_them": 2.36, "structure_Å": "Re 0.00 0.00 0.00; Cl 0.45 0.47 2.25; Cl -0.50 -2.09 0.55; Cl 2.01 0.75 -0.49; Cl -0.44 -0.48 -2.18; Cl -1.41 1.69 -0.01; H 0.90 2.33 1.97"}], "lowest_complexes_found": [{"what": "the products' complex", "enthalpy_over_the_free_reactants_at_298_K_kJ_mol": {"ωB97M-V": -218.3, "PW6B95-D3(BJ)": -194.8, "PBE0-D3(BJ)": -193.7, "r²SCAN-D4": -181.6, "range": "36.7 kJ/mol, 19% of their mean size", "signs": "agree"}, "entropy_at_298_K_J_mol_K": -66.9, "parting": ["Re–Cl 2.58 Å, order 0.40"], "forming": ["H–Cl 1.29 Å, order 0.93"], "charge_on_the_first_reactants_atoms_e": -0.16, "spin_on_them": 3.0}]}], "rates": {"°C": [100, 200, 300, 400], "log10_rate_constant_cm3_per_molecule_and_s": {"ωB97M-V": [-12.1, -11.9, -11.7, -11.5], "PW6B95-D3(BJ)": [-11.4, -11.3, -11.1, -11.0], "PBE0-D3(BJ)": [-11.2, -11.1, -10.9, -10.8], "r²SCAN-D4": [-10.4, -10.3, -10.2, -10.2], "CCSD(T)": [-12.6, -12.3, -12.1, -11.9], "range": [2.2, 2.0, 1.9, 1.7]}, "ωB97M-V_log10_chance_per_collision": [-3.5, -3.3, -3.2, -3.0], "ωB97M-V_limited_at_300_°C_by": "a saddle", "ωB97M-V_tunnelling_factor_at_the_highest_saddle": [990.0, 120.0, 34.0, 15.0]}, "doubts": ["An open 5d shell has strong spin–orbit coupling, which is left out, and can move these energies by tens of kJ/mol."], "run_times": ["search over shapes, conformers and spins, with the learned potential OrbMol-v2, 3 runs (2 to 6 atoms): 10 to 32 s each on 4 vCPUs (AMD EPYC).", "ωB97X-D3(BJ) relaxations and vibrations, and single points in four functionals, in PySCF, 2 runs (5 to 6 atoms): 3,505 to 4,381 s each on 16 vCPUs (AMD EPYC).", "ωB97X-D3(BJ) relaxations and vibrations, and single points in four functionals, in PySCF, 2 runs (1 to 2 atoms): 3 to 8 s each on 4 vCPUs (AMD EPYC).", "search for a reaction's path, with the learned potential OrbMol-v2, 2 runs (7 atoms): 166 to 284 s each on 16 vCPUs (AMD EPYC).", "ωB97X-D3(BJ) saddle search and vibrations, and single points in four functionals, in PySCF (7 atoms): 2,938 s on 8 vCPUs (AMD EPYC).", "ωB97X-D3(BJ) relaxation of a complex, its vibrations, and single points in four functionals, in PySCF (7 atoms): 1,150 s on 8 vCPUs (Intel Xeon).", "CCSD(T) in a triple-zeta basis, and MP2 in that and a quadruple-zeta one, in PySCF, 3 runs (5 to 7 atoms): 2,097 to 6,366 s each on 16 vCPUs (AMD EPYC).", "CCSD(T) in a triple-zeta basis, and MP2 in that and a quadruple-zeta one, in PySCF, 2 runs (1 to 2 atoms): 2 to 4 s each on 4 vCPUs (AMD EPYC)."]}